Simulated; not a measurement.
{"property": "segregation of a dopant, solute or vacancy to a planar fault", "host": "C", "host_structure": "diamond-cubic", "fault": "coherent twin boundary on (1 1 1)", "guest": "S on a site of C, neutral", "series": ["Guests on sites of C at the coherent twin boundary on (1 1 1) in diamond-cubic C"], "definition": "A segregation energy is that of the cell with the guest at a site, less that with it at the reference, 9.0 Å from the fault's middle. A negative one means that the fault binds the guest. The record is for this charge alone, which needn't be the stable one.", "method": "r²SCAN, with plane waves and PAW, in a fixed periodic cell of 432 sites, in which the faults lie 19 Å apart and the guest 8.7 Å from its images. The learned potential PET-MAD, which knows no charge, relaxed 24 starts, with the guest or its neighbours pushed off each site. r²SCAN relaxed every atom, from each ideal site, and from six pushes of the guest or a neighbour, shaken and without symmetry. The plane waves faded out smoothly about a cutoff of 390 eV, with Gaussian smearing of 0.01 eV, and energies are taken to zero width. The k-mesh was 3×3×1, shifted off Γ. The DFT code's search for lower electronic states ran on each final structure, and included magnetic ones. HSE06 and PBEsol repeated the main sites as single points on r²SCAN's structures, at 390 and 390 eV. The structures were scaled by 0.998 for PBEsol, which brings the pure host to that functional's own volume. There is no spin–orbit coupling, and no vibration or temperature. Neighbours are listed out to 1.88 Å, or to 1.22 times the nearest one's distance if that is more.", "known_errors": "No segregation energy has been checked against a measurement. Wider or longer cells moved ten guests' energies by 0.003 eV (3%) on average, and at most by 0.019. A search with about three times the starts, and harder shakes, changed one of 32 cases drawn at random by over 0.01 eV: an interstitial H, by 0.08. None of those guests had a lone pair.", "sites": [{"height_ang": -0.78, "r2SCAN": {"without_the_guest": {"stacking": "hexagonal", "neighbours_ang": "3 C at 1.543, 1 C at 1.565", "bader_charge_e": -0.01}, "neighbours_ang": "1 C at 1.657, 2 C at 1.690, 1 C at 1.994", "move_off_the_site_ang": 0.35, "bader_charge_e": 0.57, "gap_on_a_mesh_that_misses_the_band_edges_eV": 1.44}}, {"height_ang": -1.3, "r2SCAN": {"without_the_guest": {"stacking": "cubic", "neighbours_ang": "4 C at 1.542", "bader_charge_e": 0.01}, "neighbours_ang": "1 C at 1.710, 2 C at 1.742, 1 C at 1.769", "move_off_the_site_ang": 0.23, "bader_charge_e": 0.64, "gap_on_a_mesh_that_misses_the_band_edges_eV": 1.26}}, {"height_ang": -2.84, "r2SCAN": {"without_the_guest": {"stacking": "cubic", "neighbours_ang": "4 C at 1.541", "bader_charge_e": 0.0}, "neighbours_ang": "2 C at 1.707, 2 C at 1.736", "move_off_the_site_ang": 0.19, "bader_charge_e": 0.66, "gap_on_a_mesh_that_misses_the_band_edges_eV": 1.08}}, {"height_ang": -3.35, "r2SCAN": {"without_the_guest": {"stacking": "cubic", "neighbours_ang": "4 C at 1.542", "bader_charge_e": 0.0}, "neighbours_ang": "2 C at 1.722, 2 C at 1.738", "move_off_the_site_ang": 0.21, "bader_charge_e": 0.65, "gap_on_a_mesh_that_misses_the_band_edges_eV": 1.24}}, {"height_ang": -7.46, "r2SCAN": {"without_the_guest": {"stacking": "cubic", "neighbours_ang": "4 C at 1.541", "bader_charge_e": 0.0}, "neighbours_ang": "2 C at 1.721, 2 C at 1.738", "move_off_the_site_ang": 0.21, "bader_charge_e": 0.65, "gap_on_a_mesh_that_misses_the_band_edges_eV": 1.2}}, {"height_ang": -9.01, "role": "the reference", "stands_at_eV": 0.0, "r2SCAN": {"without_the_guest": {"stacking": "cubic", "neighbours_ang": "4 C at 1.541", "bader_charge_e": 0.0}, "neighbours_ang": "2 C at 1.721, 2 C at 1.738", "move_off_the_site_ang": 0.21, "bader_charge_e": 0.65, "gap_on_a_mesh_that_misses_the_band_edges_eV": 1.2}}], "change_in_the_fault's_energy_for_each_percent_of_those_sites_mJ_per_m2": {"about": "It's an estimate for dilute guests spread at random, with no segregation. One part sums the energies on the 8 atomic planes of C nearest the fault, and is uncertain by about 1.2, from the reference alone. The other is from the fault's own stress, as each per cent changes the lattice by +0.504%, taken as alike along all axes.", "r2SCAN": 15.2, "its_parts": {"from_the_lattice": 15.5}}, "relaxation_volume_at_the_reference_from_the_cell's_pressure_r2SCAN_ang3": 8.5, "clean_fault_r2SCAN": {"energy_mJ_per_m2": 122, "expansion_along_the_normal_ang": 0.028, "volume_for_each_site_ang3": 5.65}, "perfect_crystal_r2SCAN": {"space_group": "Fd-3m (227)", "unstrained_cell_to_which_the_indices_refer": {"a_ang": 3.56, "b_ang": 3.56, "c_ang": 3.56, "alpha": 90.0, "beta": 90.0, "gamma": 90.0}, "bulk_modulus_at_fixed_shape_and_sites_GPa": 452, "unstrained_gap_eV": 4.36}, "structures_r2SCAN": {"about": "The atoms are those nearest the guest, in Å from it, with z along the fault's normal.", "cell_ang": [[7.551, -4.36, 0.0], [0.0, 8.72, 0.0], [0.0, 0.0, 37.051]], "at_a_height_of_-0.78_ang": ["S 0.000 0.000 0.000", "C 0.323 0.187 1.615", "C -1.139 0.998 -0.749", "C 0.294 -1.485 -0.749", "C 1.614 0.932 -0.709", "C -0.995 -2.086 -0.169", "C -2.304 0.181 -0.169", "C -0.990 0.911 1.987", "C 0.294 -1.312 1.987", "C 1.552 -2.070 -0.159", "C -1.017 2.379 -0.159", "C -1.014 0.906 -2.251", "C 0.277 -1.331 -2.251", "C -0.972 -2.018 1.407", "C -2.234 0.167 1.407", "C -2.250 -1.299 -0.683", "C 1.579 0.912 2.000", "C 1.541 2.334 -0.155", "C 2.792 0.168 -0.155", "C 1.536 0.887 -2.219"], "at_the_reference": ["S 0.000 0.000 0.000", "C 0.000 0.358 1.683", "C 0.000 -1.481 -0.878", "C 1.345 0.893 -0.643", "C -1.345 0.893 -0.643", "C -1.261 -0.484 2.003", "C 1.260 -0.484 2.003", "C -1.258 -2.056 -0.183", "C 1.258 -2.056 -0.183", "C 2.549 0.157 -0.115", "C -2.549 0.157 -0.115", "C 1.262 2.343 -0.103", "C -1.263 2.343 -0.103", "C 1.263 0.851 -2.192", "C -1.263 0.851 -2.191", "C -1.229 -1.951 1.402", "C 1.229 -1.951 1.402", "C 0.000 -1.392 -2.314", "C 0.000 1.746 2.064"]}, "run_times": ["r²SCAN relaxation of the perfect crystal, in the DFT code (2 atoms): 6 s on 8 vCPUs (AMD EPYC).", "r²SCAN relaxation of a fault, with single points of it and of the perfect crystal, in the DFT code (36 atoms): 49 s on 16 vCPUs (AMD EPYC).", "a search of a guest's sites and forms on the learned potential PET-MAD (432 atoms): 677 s on 32 vCPUs (AMD EPYC).", "r²SCAN runs of the wide cell without a guest, in the DFT code, 2 runs (432 atoms): 45 to 302 s each on 16 vCPUs (AMD EPYC, AMD EPYC 9755).", "r²SCAN relaxation and single point of a guest at one site, in the DFT code, 42 runs (432 atoms): 733 to 6,021 s each on 16 vCPUs (AMD EPYC, Intel Xeon).", "HSE06 single points on r²SCAN's structures, in the DFT code (432 atoms): 112 s on one H100.", "PBEsol search for the perfect crystal's volume, in the DFT code (2 atoms): 3 s on 8 vCPUs (AMD EPYC).", "PBEsol single points on r²SCAN's structures, in the DFT code, 3 runs (432 atoms): 303 to 795 s each on 16 vCPUs (Intel Xeon 6975P-C, Intel Xeon Platinum 8488C)."]}